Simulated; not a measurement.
{"formula": "La6SiSb2S3", "space_group": "C2/m", "property": "plasma frequency and Fermi velocity", "method": {"name": "r²SCAN+rVV10", "program": "The DFT code and BoltzTraP2 26.3.1", "known_error": "In our tests on 28 metals, its plasma frequencies missed the measured ones by 13% in the median and were mostly too high, most of all in the magnets Fe and FeSn, at 1.7 and 2.6 times the measured."}, "notes": ["BoltzTraP2 interpolated the bands from 457 irreducible k-points. The sums over the Fermi surface are at 300 K, without spin–orbit coupling. The plasma frequency is Drude's, unscreened. All electrons are taken to have one mean free path λ, which isn't calculated. Correlations that make electrons heavier are left out."], "values": {"plasma_frequency_eV": 3.21, "rms_fermi_velocity_1e5_m_per_s": 5.7, "resistivity_times_mean_free_path_1e-16_ohm_m2": 28.1, "lowest_plasma_frequency_eV": 3.09, "highest_plasma_frequency_eV": 3.3, "resistivity_times_mean_free_path_along_best_axis_1e-16_ohm_m2": 26.8, "resistivity_times_mean_free_path_along_worst_axis_1e-16_ohm_m2": 30.1}, "structure": {"cell": {"a": 18.92, "b": 4.377, "c": 8.692, "beta": 102.17}, "sites": [["La", "4i", 0.1643, 0, 0.0696], ["La", "4i", 0.1609, 0, 0.5945], ["La", "4i", 0.5036, 0, 0.7568], ["Si", "2a", 0, 0, 0], ["Sb", "4i", 0.3324, 0, 0.6649], ["S", "2c", 0, 0, 0.5], ["S", "4i", 0.3325, 0, 0.166]], "relaxed_in": "r²SCAN+rVV10", "starting_structure": "a guess, made by putting other elements into a known structure and scaling its cell"}, "ground_state": {"method": "r²SCAN+rVV10", "program": "dft", "energy_above_hull_meV_per_atom": 56, "magnetic_order": "none"}, "notes_on_the_results": {"notes": ["The plasma frequency is 3.30 eV at 7° from a, 3.24 along b and 3.09 at 7° from the normal to the ab plane, with a root mean square of 3.21. On their own k-mesh, these sums have 0.36 states per eV and atom at the Fermi level.", "The resistivity times λ is 26.8 × 10⁻¹⁶ Ω m² along b, 27.7 at 5° from the normal to the bc plane and 30.1 at 5° from c, with a harmonic mean of 28.1."]}, "run_times": {"this_property": ["r²SCAN+rVV10 single point with band energies, 5 runs (12 atoms, 150 k-points): from 18 s (bands at 69 k-points) to 50 s (bands at 320 k-points) on 16 vCPUs (AMD EPYC), summing to 3.0 min.", "BoltzTraP2, band interpolation and Boltzmann transport, 3 runs (12 atoms, 4 bands): from 3 s (69 irreducible k-points) to 4 s (457 irreducible k-points) on 4 vCPUs (AMD EPYC), summing to 10 s.", "Together these used 48 vCPU-minutes."]}}